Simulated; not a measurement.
{"film": "amorphous In–Ga–Zn oxide (In:Ga:Zn = 2:3:1)", "defect": "an oxygen vacancy", "series": "Oxygen vacancies in amorphous In–Ga–Zn oxide (In:Ga:Zn = 2:3:1), from site to site", "method": "Plane-wave PAW DFT in our DFT code, at the one k-point (¼, ¼, ¼) and at the film's own fixed lattice. r²SCAN found the structures, with the middle of a smooth cutoff at 330 eV in the searches and then at 540 eV. HSE06, DD-PBE0 and HISS are single points at those structures, at 510 eV. DD-PBE0 has 1/ε∞ = 0.282 of exact exchange, by the film's calculated ε∞, and HISS is a double range-separated hybrid. An even number of electrons was relaxed without spin, and then tested for a lower magnetic state in r²SCAN, but in the hybrids only at saddles with a narrow gap. \"HSE06, relaxed\" is no single point, but has each structure converged again in HSE06. At each charge DFT relaxed starting structures about the site, and for a full shell that stayed there a learned potential proposed more. The lowest form at the site was taken, which needn't be the lowest in the cell. Where hops were searched, it then settled, step by step, into any lower minimum that it reaches with its electrons kept, either over less than 0.2 eV or, if that minimum is no hop away, by a way no higher than its lowest hop. Values are for the settled form unless they say otherwise. A vacancy lies at that O site of the perfect film which is left over when all O are matched to those by the least movement, so it can move while trapped electrons stay on some of the same metals. An ionised one often settles at another site, and its main level then includes that move. Annealing, which wasn't done, would let an ionised one find lower sites and the glass close up further about it, and so raise its levels. A hop moves an O or H by over 1.5 Å to another site, or changes what an H is bonded to. It keeps any trapped electrons at every minimum and saddle on its way, and in r²SCAN has a barrier back of at least 0.15 eV. Its barrier is r²SCAN's highest saddle over the start, with no zero-point energy or correction for images. Where it has several, those within 0.1 eV of that one were tested too, and some lower ones, as where its prefactor is large. Its rate adds the waiting time over any of them that lengthens the wait by a quarter or more in some method. An untested one may still be the slowest. A rate is along that one way, and counts no time in any minimum but the start. A hop's end may fall further. A single hop may be undone, so these aren't the activation energies of diffusion. Climbing-image nudged elastic bands (NEBs) ran towards the likeliest neighbouring minima. A saddle was sought at each hump, and any that converged was relaxed down both sides, until saddles, or NEBs with no hump, joined the two ends, or a few rounds had run. The lowest hops found are given, with each sort of end in turn. Rates are from harmonic transition-state theory with quantum modes and no thermal expansion, times Skodje and Truhlar's tunnelling factor for a parabolic barrier. A prefactor is one saddle's rate divided by exp(−barrier/kT), so it includes the zero-point energy, which the barrier leaves out. Every method's rate has r²SCAN's prefactor, in which any other mode within 15 cm⁻¹ of zero counts as 15. The modes are the whole cell's, at the lower cutoff. Structures and charges are r²SCAN's. In, Ga and Zn count as bonded to O within 2.65, 2.35 and 2.5 Å, and to H within 2.45, 2.2 and 2.25. A bond to O is broken or made if it passes that by 0.15 Å on both sides. Coordinates are in Å from the O, the vacant site, the H or the middle of two H.", "film's_making": "The film is modelled by 8 cubic, periodic and stoichiometric cells of 174 atoms, with no surface and no hydrogen of their own. A learned potential cooled each from a melt, at 10 K/ps from 1,900 to 700 K, at no pressure. r²SCAN relaxed the cells to zero pressure, though a cube keeps a shear stress of about 1 GPa, and aged them: it put a vacancy (neutral, and +2) or a proton at each O, or a hydride beside each metal atom, relaxed, undid that and relaxed again, and kept any form that was over 0.04 eV lower with no O–O or metal–metal bond. A wider search can still find lower ones. A sputtered or ALD film isn't made so, and its structure may differ.", "known_errors": "At 34 sites r²SCAN's search was repeated with twice the effort and another seed. Of their 50 lowest barriers, 37 stayed within 0.05 eV. The rest moved by a median of 24%, and three several-fold, mostly as the defect began in another form. At the full cutoff and with opposite finite differences, 12 hops' r²SCAN prefactors moved by 0.08 of a decade (root mean square; 20%), but the harmonic approximation itself wasn't tested. Converged again in cells eight times as large, in r²SCAN at the lower cutoff, 61 barriers moved by 0.10 eV (root mean square; 12% of their mean), and most where the defect rearranges the film widely. Nine more had saddles whose filled level lay over r²SCAN's conduction edge or within 0.3 eV of it, and at least four of those ionised. Even with their electrons kept at the defect, the nine fell by 25% on average (17% in HSE06 at those structures), and two by over 75%. At the same structures, 31 r²SCAN barriers differed in VASP by 0.05 eV (root mean square; 6%). Against the RPA at the same structures, 36 barriers of defects with H were on average 12% lower in r²SCAN, and 7 to 8% in HSE06 and DD-PBE0, while HISS's scattered by 12%. For 24 of bare vacancies, the root mean square difference was 5% in HSE06 and DD-PBE0, 10% in r²SCAN and 14% in HISS. ", "lab_check": "We found no measured barrier or rate that is known to be this defect's, so these values are unchecked. Models of films' anneals and transistors' drift that were built on like calculations have missed their tests against measurements.", "cell": {"atoms": "In24 Ga36 Zn12 O102", "side_Å": 13.13, "film's_density_g/cm³": 5.81}, "site": "cell 6, site 72 (InGa2), an O that was chosen at random, apart from its cell's others", "charges": [{"charge": "+2", "start": {"vacant_O_site_in_the_perfect_film": {"its_metals_(and_how_many_O_each_has)": "Ga at 1.84 Å (4 O), Ga at 1.85 Å (4 O), In at 2.16 Å (6 O)", "Bader_charge_e": -1.31, "electron's_potential_energy_over_the_mean_at_O_eV": -0.36}}, "search": "12 relaxations at neighbouring places, 49 NEBs and 54 saddles", "hops": [{"hop": "the vacancy moves", "saddles_on_the_way": 1, "film's_change": {"furthest_move": "O by 1.85 Å", "move_over_0.5_Å": "3 O and 1 Ga", "bonds_broken": "2 In–O and 2 Ga–O", "bonds_made": "2 In–O and 4 Ga–O"}, "saddle": {"its_unstable_mode_moves_most": "O", "moving_O's_metals": "Ga at 1.74 Å (4 O), In at 1.99 Å (6 O)", "atoms_within_3.5_Å_of_the_moving_O_xyz": "O 0.00 0.00 0.00; Ga -1.17 0.63 -1.13; In 1.37 -1.03 1.01; O -1.63 2.16 -0.23; O 2.08 -1.59 -0.89; O 2.80 0.67 0.91; O -0.17 -1.74 2.50; O 1.02 2.95 0.15; O -2.59 -0.37 -1.73; In 2.32 1.90 -1.01; Ga -1.97 -1.86 1.98; O -1.21 1.39 -2.97", "imaginary_wavenumber_cm⁻¹": 152}, "end": {"metals_about_the_emptied_site": "In2Ga2"}, "end_over_the_start_eV": {"r²SCAN": -0.54, "HSE06": -0.58, "DD-PBE0": -0.57, "HISS": -0.51, "HSE06, relaxed": -0.57}, "barrier_eV": {"r²SCAN": 0.54, "HSE06": 0.52, "DD-PBE0": 0.51, "HISS": 0.5, "HSE06, relaxed": 0.53}, "barrier's_range_across_methods": {"eV": 0.04, "percent_of_their_mean": 8}, "zero-point_change_eV": 0.0, "rates": {"100 °C": {"prefactor_THz": 4.5, "log10_of_the_rate_per_second": {"r²SCAN": 5.3, "HSE06": 5.6, "DD-PBE0": 5.7, "HISS": 5.9, "HSE06, relaxed": 5.5}, "range_in_decades": 0.6}, "250 °C": {"prefactor_THz": 4.7, "log10_of_the_rate_per_second": {"r²SCAN": 7.4, "HSE06": 7.7, "DD-PBE0": 7.7, "HISS": 7.8, "HSE06, relaxed": 7.6}, "range_in_decades": 0.4}, "400 °C": {"prefactor_THz": 4.8, "log10_of_the_rate_per_second": {"r²SCAN": 8.6, "HSE06": 8.8, "DD-PBE0": 8.8, "HISS": 8.9, "HSE06, relaxed": 8.7}, "range_in_decades": 0.3}}}, {"hop": "the vacancy moves", "saddles_on_the_way": 2, "at_the_highest": "a rearrangement on the way", "film's_change": {"furthest_move": "O by 2.84 Å", "move_over_0.5_Å": "5 O and 3 Ga", "bonds_broken": "3 In–O and 5 Ga–O", "bonds_made": "4 In–O, 6 Ga–O and 1 Zn–O"}, "saddle": {"its_unstable_mode_moves_most": "O", "moving_O's_metals": "Ga at 1.79 Å (4 O), Ga at 1.80 Å (4 O)", "atoms_within_3.5_Å_of_the_moving_O_xyz": "O 0.00 0.00 0.00; Ga 0.85 1.54 -0.30; Ga -1.74 -0.32 0.36; O -1.30 -1.73 1.53; O -2.29 1.44 0.78; Ga -0.10 -1.01 2.68; O 2.60 1.23 -0.03; O 0.31 2.95 0.75; O 0.59 2.24 -2.11; O -3.12 -0.89 -0.73; Ga -1.23 2.05 -2.51", "imaginary_wavenumber_cm⁻¹": 80}, "end": {"metals_about_the_emptied_site": "Ga3"}, "end_over_the_start_eV": {"r²SCAN": -0.47, "HSE06": -0.53, "DD-PBE0": -0.56, "HISS": -0.64, "HSE06, relaxed": -0.53}, "barrier_eV": {"r²SCAN": 0.6, "HSE06": 0.6, "DD-PBE0": 0.59, "HISS": 0.55, "HSE06, relaxed": 0.57}, "barrier's_range_across_methods": {"eV": 0.05, "percent_of_their_mean": 9}, "zero-point_change_eV": 0.01, "rates": {"100 °C": {"prefactor_THz": 4.9, "log10_of_the_rate_per_second": {"r²SCAN": 4.6, "HSE06": 4.6, "DD-PBE0": 4.7, "HISS": 5.3, "HSE06, relaxed": 5.0}, "range_in_decades": 0.7}, "250 °C": {"prefactor_THz": 5.6, "log10_of_the_rate_per_second": {"r²SCAN": 7.0, "HSE06": 7.0, "DD-PBE0": 7.1, "HISS": 7.5, "HSE06, relaxed": 7.3}, "range_in_decades": 0.5}, "400 °C": {"prefactor_THz": 6.0, "log10_of_the_rate_per_second": {"r²SCAN": 8.3, "HSE06": 8.3, "DD-PBE0": 8.4, "HISS": 8.7, "HSE06, relaxed": 8.5}, "range_in_decades": 0.4}}}, {"hop": "the vacancy moves", "saddles_on_the_way": 6, "at_the_highest": "a rearrangement on the way", "film's_change": {"furthest_move": "O by 2.87 Å", "move_over_0.5_Å": "8 O, 1 Zn and 5 Ga", "bonds_broken": "4 In–O, 6 Ga–O and 1 Zn–O", "bonds_made": "4 In–O, 8 Ga–O and 1 Zn–O"}, "saddle": {"its_unstable_mode_moves_most": "O", "moving_O's_metals": "Ga at 1.76 Å (4 O), Ga at 1.85 Å (4 O)", "atoms_within_3.5_Å_of_the_moving_O_xyz": "O 0.00 0.00 0.00; Ga -0.29 -0.55 1.65; Ga 0.34 1.32 -1.26; O -1.25 0.88 -2.11; Ga -2.49 0.31 -0.82; O 1.49 -0.74 2.36; O -1.53 0.37 2.64; O -0.02 3.06 -0.70; O 1.92 1.36 -2.21; O -2.66 1.86 0.10; In 3.06 -0.09 1.10; O -0.53 -2.35 2.22; O 3.32 -0.51 -0.91", "imaginary_wavenumber_cm⁻¹": 145}, "end": {"metals_about_the_emptied_site": "InGa2"}, "end_over_the_start_eV": {"r²SCAN": 0.17, "HSE06": 0.15, "DD-PBE0": 0.13, "HISS": 0.07}, "barrier_eV": {"r²SCAN": 0.82, "HSE06": 0.81, "DD-PBE0": 0.79, "HISS": 0.78, "HSE06, relaxed": 0.79}, "barrier's_range_across_methods": {"eV": 0.04, "percent_of_their_mean": 5}, "zero-point_change_eV": 0.04, "rates": {"100 °C": {"prefactor_THz": 0.65, "log10_of_the_rate_per_second": {"r²SCAN": 0.7, "HSE06": 0.9, "DD-PBE0": 1.1, "HISS": 1.3, "HSE06, relaxed": 1.1}, "range_in_decades": 0.5}, "250 °C": {"prefactor_THz": 0.79, "log10_of_the_rate_per_second": {"r²SCAN": 4.0, "HSE06": 4.1, "DD-PBE0": 4.3, "HISS": 4.4, "HSE06, relaxed": 4.3}, "range_in_decades": 0.4}, "400 °C": {"prefactor_THz": 0.86, "log10_of_the_rate_per_second": {"r²SCAN": 5.8, "HSE06": 5.9, "DD-PBE0": 6.0, "HISS": 6.1, "HSE06, relaxed": 6.0}, "range_in_decades": 0.3}}, "notes": ["At the end, relaxing in HSE06 led to another structure, with a move of 1.1 Å, so that has no value."]}]}, {"charge": "0", "start": {"vacant_O_site_in_the_perfect_film": {"its_metals_(and_how_many_O_each_has)": "Ga at 1.84 Å (4 O), Ga at 1.85 Å (4 O), In at 2.16 Å (6 O)", "Bader_charge_e": -1.31, "electron's_potential_energy_over_the_mean_at_O_eV": -0.36}, "trapped_electrons": {"of_the_highest_filled_level": "Ga with 3 O has 19% (and gains 0.69 e), Ga with 3 O has 15% (and gains 0.53 e)", "closest_of_those_metals": "Ga–Ga at 2.64 Å, against 3.28 in the perfect film"}}, "search": "13 relaxations at neighbouring places, 26 NEBs and 28 saddles", "ionising": "It can give electrons to the conduction band. In r²SCAN the lowest such way found has its top 0.74 eV over the start. That is only an upper bound, and has no rate, since the band lies well over its true edge at this k-point. That way is lower than any hop that was found at this charge, so in r²SCAN it would probably ionise first.", "hops": [{"hop": "the vacancy moves", "saddles_on_the_way": 1, "film's_change": {"furthest_move": "O by 1.83 Å", "move_over_0.5_Å": "5 O and 3 Ga", "bonds_broken": "2 Ga–O", "bonds_made": "3 In–O, 3 Ga–O and 1 Zn–O"}, "saddle": {"its_unstable_mode_moves_most": "O", "moving_O's_metals": "Ga at 1.81 Å (3 O), Ga at 1.84 Å (5 O)", "atoms_within_3.5_Å_of_the_moving_O_xyz": "O 0.00 0.00 0.00; Ga 1.31 1.23 0.25; Ga -1.73 -0.37 0.52; Ga 0.33 -0.30 2.32; O -0.92 -1.59 1.81; O -2.15 1.45 0.82; O 0.51 2.90 0.43; O 2.59 1.27 -1.11; O -3.02 -0.92 -0.66; Ga -1.16 2.04 -2.57", "imaginary_wavenumber_cm⁻¹": 181}, "end": {"trapped_electrons": {"of_the_highest_filled_level": "In with 5 O has 21% (and gains 0.61 e), Ga with 3 O has 20% (and gains 0.55 e)", "closest_of_those_metals": "In–Ga at 2.67 Å, against 3.53 in the perfect film"}, "metals_about_the_emptied_site": "Ga3"}, "end_over_the_start_eV": {"r²SCAN": 0.71, "HSE06": 0.64, "DD-PBE0": 0.62, "HISS": 0.58, "HSE06, relaxed": 0.64}, "barrier_eV": {"r²SCAN": 1.26, "HSE06": 1.23, "DD-PBE0": 1.24, "HISS": 1.27, "HSE06, relaxed": 1.24}, "barrier's_range_across_methods": {"eV": 0.03, "percent_of_their_mean": 3}, "zero-point_change_eV": 0.0, "rates": {"100 °C": {"prefactor_THz": 15.0, "log10_of_the_rate_per_second": {"r²SCAN": -3.8, "HSE06": -3.5, "DD-PBE0": -3.5, "HISS": -4.0, "HSE06, relaxed": -3.5}, "range_in_decades": 0.5}, "250 °C": {"prefactor_THz": 17.0, "log10_of_the_rate_per_second": {"r²SCAN": 1.1, "HSE06": 1.3, "DD-PBE0": 1.3, "HISS": 1.0, "HSE06, relaxed": 1.3}, "range_in_decades": 0.3}, "400 °C": {"prefactor_THz": 18.0, "log10_of_the_rate_per_second": {"r²SCAN": 3.8, "HSE06": 4.0, "DD-PBE0": 4.0, "HISS": 3.8, "HSE06, relaxed": 4.0}, "range_in_decades": 0.3}}}]}], "note_on_the_runs": "A run of rough relaxations has up to four, with the time of all and the steps of the longest.", "run_times": ["rough r²SCAN relaxations of a search, in our DFT code, 7 runs (173 atoms): 88 to 861 s each on 4 vCPUs (AMD EPYC).", "rough r²SCAN bands, with their saddles and descents, in our DFT code, 25 runs (173 atoms): 325 to 1,719 s each on 8 vCPUs (AMD EPYC, Intel Xeon).", "rough r²SCAN bands, with their saddles and descents, in our DFT code, 50 runs (173 atoms): 119 to 2,901 s each on 4 vCPUs (AMD EPYC, Intel Xeon).", "r²SCAN saddle search and single point, in our DFT code, 5 runs (173 atoms): 267 to 980 s each on 8 vCPUs (AMD EPYC, Intel Xeon).", "single points in HSE06, DD-PBE0, HISS, with the search for lower states, in our DFT code, 8 runs (173 atoms): 41 to 73 s each on one H100.", "HSE06 saddle search and single point, in our DFT code, 4 runs (173 atoms): 30 to 76 s each on one H100.", "r²SCAN relaxation and single point, in our DFT code, 4 runs (173 atoms): 178 to 394 s each on 8 vCPUs (AMD EPYC, Intel Xeon).", "HSE06 relaxation and single point, in our DFT code, 4 runs (173 atoms): 25 to 33 s each on one H100.", "the whole cell's rough r²SCAN force constants, by finite differences, in our DFT code, 6 runs (173 atoms): 206 to 236 s each on one H100."]}